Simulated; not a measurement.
{"formula": "CsTcF8", "space_group": "P4/nmm", "property": "effective masses", "method": {"name": "r²SCAN without spin–orbit coupling or phonons, as the bare bands' conductivity masses, averaged over each edge's carriers at 300 K", "program": "The DFT code and BoltzTraP2 26.3.1"}, "notes": ["A carrier's mass is the harmonic mean over directions.", "The distance to the next band is the least at one k-point, among the states within 0.1 eV of the edge.", "A density-of-states mass gives the effective density of states at 300 K, and can lie under the conductivity mass where a band isn't parabolic.", "Values are capped at 50 mₑ. A heavier mass is only rough, and the interpolation's noise can make it far too light.", "Coordinates of k are in the reciprocal axes of the conventional cell.", "The remaining notes are on the crystal's structure and ground state.", "The gap of a halide in r²SCAN is typically 25 to 35% too narrow, by our tests."], "caution": "Some of these results are doubtful; see the notes after them.", "structure": {"origin_choice": 2, "cell": {"a": 7.867, "c": 5.063}, "sites": [["Cs", "2a", 0.75, 0.25, 0], ["Tc", "2c", 0.25, 0.25, 0.3823], ["F", "8i", 0.25, 0.0466, 0.5807], ["F", "8j", 0.1067, 0.1067, 0.1767]], "relaxed_in": "r²SCAN", "starting_structure": "a guess, made by putting other elements into another crystal's structure, and relaxing or resizing it with learned potentials"}, "values": {"electron_mass_mₑ": 12, "electron_masses_by_direction_mₑ": {"in the ab plane": "over 50", "along c": 4.0}, "electron_density_of_states_mass_mₑ": 20, "effective_density_of_conduction_states_at_300_K_per_cm3": 2.2e+21, "conduction_bottom_at": "Γ", "distance_to_the_next_conduction_band_eV": 0.0, "hole_mass_mₑ": "over 50", "hole_masses_by_direction_mₑ": {"in the ab plane": "over 50", "along c": "over 50"}, "hole_density_of_states_mass_mₑ": 38, "effective_density_of_valence_states_at_300_K_per_cm3": 5.9e+21, "valence_top_at": "near k = (0, 0, 0.25)", "distance_to_the_next_valence_band_eV": 0.0}, "ground_state": {"method": "r²SCAN", "program": "dft", "energy_above_hull_meV_per_atom": 0, "magnetic_order": "none"}, "notes_on_the_results": {"notes": ["Electrons, whose edge lies at Γ: 890 mₑ in the ab plane and 4.01 along c, with a harmonic mean of 11.9. Their density-of-states mass, with all bands and valleys, is 20.0 mₑ. At the edge's own wavevector, the next band lies 0.01 eV higher. Among the states within 0.1 eV of the edge, that vertical distance falls to zero.", "Holes, whose edge lies at a point near k = (0, 0, 0.25): 59 mₑ in the ab plane and 64 along c, with a harmonic mean of 61. Their density-of-states mass, with all bands and valleys, is 38.0 mₑ. At the edge's own wavevector, the next band lies 0.07 eV lower. Among the states within 0.1 eV of the edge, that vertical distance falls to zero.", "The gap of these bands, 1.24 eV, is well under HSE06's with spin–orbit coupling, 2.62, so their edges may be other states than the real ones, or have other shapes.", "A check of the slopes at some points suggests that the interpolation makes the holes about 9% too light."], "on_the_method": {"known_error": "We have no test on bands as narrow as its electrons' and holes', whose masses depend strongly on the functional, and whose real carriers often hop as small polarons."}}, "run_times": {"this_property": ["r²SCAN single point with band energies, 2 runs (20 atoms, 45 k-points): 14 s (bands at 1 k-point) and 27 s (bands at 27 k-points) on 4 vCPUs (Intel Xeon).", "r²SCAN single point with band energies, 3 runs (20 atoms, 45 k-points): from 14 s (bands at 320 k-points) to 54 s (bands at 101 k-points) on 16 vCPUs, summing to 87 s.", "BoltzTraP2, band interpolation and Boltzmann transport (20 atoms, 9 bands, 92 irreducible k-points): 3 s on 4 vCPUs (AMD EPYC).", "Together these used 26 vCPU-minutes."]}}